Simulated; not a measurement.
{"material": "Fd-3m La₂Hf₂O₇(110) on I4mm BaSrTi₂O₆(100) [perovskite (110)]", "family": "junctions of semiconductors and insulators", "design": {"substrate": "BaSrTi2O6", "film": "La2Hf2O7", "fit": 1}, "method": "One abrupt interface between two stoichiometric slabs in vacuum, at 0 K, with the film strained to the substrate. Indices are on the axes of each space group's standard setting. Each crystal was relaxed beforehand in r²SCAN+rVV10 in VASP. The learned potential PET-MAD ranked its faces and endings, and with D3 chose the arrangement, and but for magnetic metals and some other magnets set the film's thinning and inner displacements and each slab's far face, which DFT holds as they are. r²SCAN+rVV10 in our DFT code (PAW, 480 eV, dipole correction) relaxed up to 6 Å on each side of the interface, and the same atoms of each slab alone, for up to three pairs of endings. The values are those of the pair with the highest work of separation less the cost of its two cuts, which is the potential's less what the bare slabs gain in DFT. Band edges are those of the unstrained bulk crystals in HSE06, plus any spin–orbit shift from r²SCAN in VASP, lined up by the atoms' potentials in each slab's middle, and followed to the interface along any field there.", "check_against_measurements": {"summary": "The valence offsets were compared with published measurements on 103 pairs, whatever face was measured, and the conduction offsets on 40, many of them derived from measured gaps. They were 0.91 and 0.93 eV off (root mean square). Half of the valence offsets were within 0.38 eV, but 19 missed by over 1 eV, and the worst by 3.9 eV. Sorted afterwards, those with a face that is said to be made neutral by a partly filled plane, or with a warning of a field, did no better than predicting no change, and those with a gap of over 6 eV were about 1.2 eV off. The work and the dipole are unchecked. About a fifth of the library was added after this comparison: most of its magnets, ordered alloys and semimetals, every crystal of over 24 atoms, and those with Pr, Nd or a noble gas.", "properties": {"valence offset": {"bar": "missed, with a mean error in a change of 0.92 eV, against a bar of 0.35 and 1.76 for predicting no change", "least_change_taken_as_resolved": "0.95 eV"}, "conduction offset": {"bar": "missed, with a mean error in a change of 0.70 eV, against a bar of 0.35 and 1.42 for predicting no change", "least_change_taken_as_resolved": "0.95 eV"}}}, "known_limit": "Our DFT code often warns that a k-mesh, which is shifted off Γ, lacks the crystal's symmetry. For 107 bulk crystals with that warning, the HSE06 gaps were within 0.1 eV of VASP's. Its effect on the slabs is untested.", "warnings": ["BaSrTi₂O₆ is a small ordered cell, which stands for a crystal whose mixed atoms are usually disordered. Its gap and band edges may differ from a random one's by a few tenths of an eV.", "Nothing tests how far the two crystals would react in time, or whether this interface could be grown. Other faces, endings or oxygen contents can give very different values."], "caution": "Some of these results are doubtful; see the notes after them.", "substrate": {"formula": "BaSrTi2O6", "space_group": "I4mm", "lattice_lengths_A": [5.577, 5.577, 7.928], "face": "(100)", "cells_in_the_ending": 1, "outer_planes_before_relaxing": "O₂, BaSrTi₂O₂ at 1.4 Å, O₄ at 2.8 Å (the cut goes through a plane of O₄, and leaves it partly filled, with O₂)", "on_the_relaxed_bare_face": "each element's outermost atom lies at a depth of 0.0 Å for O, 0.9 Å for Ba, 1.1 Å for Sr and 1.2 Å for Ti", "hse06_gap_eV": 3.31, "r2scan_rvv10_gap_without_spin_orbit_coupling_eV": 2.23, "spin_orbit_coupling_included": true, "bare_ionisation_energy_eV": 7.02, "bare_electron_affinity_eV": 3.72}, "film": {"formula": "La2Hf2O7", "space_group": "Fd-3m", "lattice_lengths_A": [10.736, 10.736, 10.736], "face": "(110)", "cells_in_the_ending": 1, "outer_planes_before_relaxing": "O₂, LaHf at 0.3 Å, O₂ at 0.7 Å, La₂Hf₂O₆ at 2.2 Å (the cut goes through a plane of O₄, and leaves it partly filled, with O₂)", "on_the_relaxed_bare_face": "each element's outermost atom lies at a depth of 0.0 Å for O, 0.2 Å for La and 0.3 Å for Hf", "note": "The lattice lengths are the unstrained crystal's, and the bare levels the strained film's.", "hse06_gap_eV": 5.9, "r2scan_rvv10_gap_without_spin_orbit_coupling_eV": 4.76, "spin_orbit_coupling_included": true, "bare_ionisation_energy_eV": 6.76, "bare_electron_affinity_eV": 0.86}, "fit": "1 cell of La₂Hf₂O₇(110) on 2 of BaSrTi₂O₆(100), with [1-10] along [001], in 88.4 Å² and 250 atoms; the film is strained by +4.4% and +3.9% in the plane and −2.6% along its normal", "values": {"valence_offset_eV": 0.13, "conduction_offset_eV": 2.73, "work_of_separation_J_per_m2": 1.09, "shortest_distance_across_A": 1.84, "interface_dipole_eV": -0.13, "alignment": "between types I and II, as the two valence edges are nearly level"}, "standard_errors": {}, "definitions": {"valence_offset_eV": "The film's valence edge less the substrate's.", "conduction_offset_eV": "The film's conduction edge less the substrate's.", "work_of_separation_J_per_m2": "The energy to part the interface into two relaxed slabs, with the film still strained.", "shortest_distance_across_A": "The shortest distance between an atom of the substrate and one of the film.", "interface_dipole_eV": "How far joining raises the film's levels against the substrate's, from where a common vacuum level puts them."}, "search": ["the learned potential PET-MAD, with D3's dispersion, relaxed 32 placings, and has a work of separation of 1.19 J/m² for this one", "BaSrTi₂O₆ ends, before relaxing and in one cell of its face, in O₂, BaSrTi₂O₂ at 1.4 Å, O₄ at 2.8 Å (the cut goes through a plane of O₄, and leaves it partly filled, with O₂)", "La₂Hf₂O₇ ends, before relaxing and in one cell of its face, in O₂, LaHf at 0.3 Å, O₂ at 0.7 Å, La₂Hf₂O₆ at 2.2 Å (the cut goes through a plane of O₄, and leaves it partly filled, with O₂)", "BaSrTi₂O₆'s indices are on its ordered cell's axes, and its (100) is the (110) face of its parent perovskite"], "other_endings": [], "bonding": "shortest distance across 1.84 Å (O–Ti, the film's atom first); contacts within 1.17 times their covalent radii and 0.7 Å of both atoms' shortest: O–Ti 2.3 per nm² at 1.84–2.03 Å, Hf–O 3.4 per nm² at 2.20–2.33 Å, La–O 5.7 per nm² at 2.51–2.84 Å, O–Ba 1.1 per nm² at 2.65 Å", "structure": {"cell_A": [[0.0, 7.928, 0.0], [-11.154, 0.0, 0.0], [0.0, 0.0, 51.84]], "symbols": "O O Ba Sr Ti Ti O O O O O O Ba Sr Ti Ti O O O O O O Ba Sr Ti Ti O O O O O O Ba Sr Ti Ti O O O O O O Ba Sr Ti Ti O O O O O O Ba Sr Ti Ti O O O O O O Ba Sr Ti Ti O O O O O O Ba Sr Ti Ti O O O O O O Ba Sr Ti Ti O O O O O O Ba Sr Ti Ti O O O O O O Ba Sr Ti Ti O O O O O O Ba Sr Ti Ti O O O O O O Ba Sr Ti Ti O O O O O O Ba Sr Ti Ti O O O O O O La Hf O O La La Hf Hf O O O O O O O O O O La La Hf Hf O O O O La La Hf Hf O O O O O O O O O O La La Hf Hf O O O O La La Hf Hf O O O O O O O O O O La La Hf Hf O O O O La La Hf Hf O O O O O O O O O O La La Hf Hf O O O O La La Hf Hf O O O O O O O O La Hf O O", "substrate_atoms": 140, "positions_from_the_learned_potential_A": [[-4.37, 2.05, 6.74], [-1.24, 5.78, 6.74], [-5.58, 7.88, 7.66], [-5.61, 3.92, 7.91], [-2.54, 5.9, 7.91], [-3.07, 1.96, 7.9], [-2.81, 7.87, 7.79], [-2.77, 3.89, 7.9], [-1.52, 5.95, 9.4], [-4.36, 5.86, 9.1], [-4.08, 1.87, 9.39], [-1.24, 1.91, 9.12], [-2.8, 3.93, 10.67], [-2.78, 7.92, 10.66], [-5.64, 1.98, 10.63], [-5.52, 5.98, 10.62], [-5.59, 3.87, 10.62], [-5.56, 7.84, 10.64], [-4.18, 1.91, 12.03], [-1.4, 1.91, 12.03], [-1.39, 5.87, 12.04], [-4.19, 5.87, 12.04], [-5.58, 7.89, 13.43], [-5.58, 3.95, 13.43], [-2.79, 5.95, 13.43], [-2.79, 1.98, 13.43], [-2.79, 7.84, 13.43], [-2.79, 3.88, 13.43], [-1.39, 5.87, 14.82], [-4.19, 5.87, 14.82], [-4.18, 1.91, 14.83], [-1.4, 1.91, 14.83], [-2.79, 3.93, 16.22], [-2.79, 7.92, 16.22], [-5.58, 1.98, 16.22], [-5.58, 5.95, 16.22], [-5.58, 3.88, 16.22], [-5.58, 7.84, 16.22], [-4.18, 1.91, 17.61], [-1.4, 1.91, 17.61], [-1.39, 5.87, 17.61], [-4.19, 5.87, 17.61], [-5.58, 7.89, 19.01], [-5.58, 3.95, 19.01], [-2.79, 5.95, 19.01], [-2.79, 1.98, 19.01], [-2.79, 7.84, 19.01], [-2.79, 3.88, 19.01], [-1.39, 5.88, 20.4], [-4.21, 5.88, 20.4], [-4.17, 1.89, 20.45], [-1.37, 1.93, 20.34], [-2.78, 3.95, 21.74], [-2.8, 7.86, 21.75], [-5.56, 1.97, 21.74], [-5.57, 5.97, 21.86], [-5.56, 3.87, 21.85], [-5.65, 7.84, 21.83], [-4.3, 1.84, 23.25], [-1.54, 1.76, 22.99], [-1.36, 5.93, 23.14], [-4.13, 5.97, 23.11], [-5.56, 7.85, 24.77], [-5.53, 3.86, 24.51], [-2.84, 5.9, 24.65], [-2.74, 2.0, 24.4], [-2.77, 7.85, 24.77], [-2.81, 3.87, 24.45], [-4.24, 5.61, 25.86], [-1.27, 2.04, 25.61], [-9.95, 2.05, 6.74], [-6.82, 5.78, 6.74], [-0.0, 7.88, 7.66], [-0.03, 3.92, 7.91], [-8.11, 5.9, 7.91], [-8.64, 1.96, 7.9], [-8.38, 7.87, 7.79], [-8.35, 3.89, 7.9], [-7.09, 5.95, 9.4], [-9.94, 5.86, 9.1], [-9.66, 1.87, 9.39], [-6.81, 1.91, 9.12], [-8.38, 3.93, 10.67], [-8.36, 7.92, 10.66], [-0.06, 1.98, 10.63], [-11.1, 5.98, 10.62], [-0.01, 3.87, 10.62], [-11.14, 7.84, 10.64], [-9.76, 1.91, 12.03], [-6.97, 1.91, 12.03], [-6.97, 5.87, 12.04], [-9.76, 5.87, 12.04], [0.0, 7.89, 13.43], [0.0, 3.95, 13.43], [-8.37, 5.95, 13.43], [-8.37, 1.98, 13.43], [-8.37, 7.84, 13.43], [-8.37, 3.88, 13.43], [-6.97, 5.87, 14.82], [-9.76, 5.87, 14.82], [-9.76, 1.91, 14.83], [-6.97, 1.91, 14.83], [-8.37, 3.93, 16.22], [-8.37, 7.92, 16.22], [0.0, 1.98, 16.22], [0.0, 5.95, 16.22], [0.0, 3.88, 16.22], [0.0, 7.84, 16.22], [-9.76, 1.91, 17.61], [-6.97, 1.91, 17.61], [-6.97, 5.87, 17.61], [-9.76, 5.87, 17.61], [0.0, 7.89, 19.01], [0.0, 3.95, 19.01], [-8.37, 5.95, 19.01], [-8.37, 1.98, 19.01], [-8.37, 7.84, 19.01], [-8.37, 3.88, 19.01], [-7.0, 5.88, 20.47], [-9.76, 5.85, 20.4], [-9.71, 1.91, 20.47], [-6.94, 1.93, 20.39], [-8.37, 3.94, 21.79], [-8.37, 7.88, 21.78], [-11.11, 1.99, 21.83], [-0.07, 5.96, 21.77], [-0.02, 3.87, 21.83], [-11.07, 7.83, 21.79], [-9.9, 1.98, 23.35], [-7.04, 1.92, 23.1], [-6.88, 5.83, 23.46], [-9.74, 5.87, 23.26], [-11.08, 7.84, 24.63], [-11.06, 3.99, 24.62], [-8.54, 5.82, 24.61], [-8.12, 1.91, 24.55], [-8.35, 7.91, 24.6], [-8.42, 3.91, 24.64], [-9.64, 5.89, 26.11], [-6.85, 2.03, 25.8], [-3.58, 5.94, 45.09], [-3.81, 1.33, 45.1], [-2.21, 4.13, 44.86], [-2.55, 7.75, 44.76], [-1.01, 1.21, 44.51], [-0.97, 6.13, 44.53], [-5.13, 1.76, 43.19], [-5.23, 5.68, 43.05], [-11.0, 1.69, 42.95], [-10.94, 5.83, 42.91], [-3.6, 3.79, 43.11], [-6.36, 7.71, 42.96], [-10.15, 7.73, 42.87], [-0.42, 3.76, 43.16], [-3.25, 7.7, 42.97], [-6.71, 3.75, 43.08], [-1.08, 1.46, 41.45], [-9.32, 2.18, 41.77], [-9.31, 5.3, 41.75], [-1.06, 6.06, 41.45], [-8.0, 7.8, 41.43], [-2.52, 3.71, 41.12], [-2.51, 7.71, 41.1], [-7.86, 3.74, 41.37], [-3.77, 6.1, 40.85], [-6.54, 5.31, 40.87], [-6.6, 2.15, 40.84], [-3.76, 1.41, 40.86], [-10.76, 5.73, 39.36], [-10.75, 1.77, 39.36], [-5.18, 5.73, 39.36], [-5.18, 1.77, 39.36], [-9.4, 7.71, 39.36], [-0.96, 3.75, 39.36], [-4.31, 3.75, 39.36], [-6.04, 7.71, 39.37], [-8.86, 3.75, 39.36], [-1.49, 7.71, 39.36], [-6.58, 5.35, 37.85], [-3.77, 6.11, 37.85], [-3.78, 1.39, 37.85], [-6.58, 2.14, 37.85], [-2.39, 3.75, 37.51], [-7.97, 7.71, 37.51], [-7.97, 3.75, 37.51], [-2.39, 7.71, 37.51], [-9.35, 2.14, 37.18], [-1.01, 1.39, 37.18], [-1.0, 6.11, 37.18], [-9.36, 5.35, 37.18], [-5.18, 1.77, 35.66], [-5.18, 5.73, 35.66], [-10.76, 1.77, 35.67], [-10.76, 5.73, 35.66], [-3.82, 3.75, 35.66], [-6.53, 7.71, 35.66], [-9.89, 7.71, 35.66], [-0.47, 3.75, 35.67], [-3.29, 7.71, 35.66], [-7.07, 3.74, 35.66], [-1.01, 1.39, 34.15], [-9.35, 2.15, 34.15], [-9.35, 5.35, 34.15], [-1.0, 6.11, 34.15], [-7.97, 7.71, 33.82], [-2.39, 3.75, 33.81], [-2.39, 7.71, 33.82], [-7.97, 3.75, 33.82], [-3.77, 6.11, 33.48], [-6.58, 5.35, 33.48], [-6.58, 2.15, 33.48], [-3.78, 1.39, 33.48], [-10.89, 5.89, 31.86], [-10.48, 2.01, 31.98], [-5.19, 5.73, 32.0], [-5.25, 1.71, 31.96], [-9.37, 7.76, 31.97], [-0.96, 3.84, 31.97], [-4.34, 3.7, 31.98], [-6.03, 7.71, 32.05], [-8.78, 3.79, 31.92], [-1.65, 7.4, 31.93], [-6.61, 5.44, 30.5], [-3.81, 6.14, 30.5], [-3.76, 1.23, 30.53], [-6.61, 2.19, 30.42], [-2.61, 3.27, 30.3], [-7.88, 7.76, 30.01], [-7.99, 3.87, 29.95], [-2.44, 7.58, 30.07], [-9.4, 2.35, 29.71], [-0.78, 1.36, 30.23], [-0.9, 6.22, 29.49], [-9.29, 5.46, 29.53], [-5.65, 2.06, 28.04], [-5.26, 5.79, 28.44], [-10.97, 1.69, 28.51], [-10.54, 6.16, 28.08], [-4.0, 3.8, 28.54], [-6.41, 7.8, 28.25], [-9.64, 7.91, 28.55], [-0.04, 3.65, 27.82], [-3.34, 7.3, 28.15], [-6.93, 3.94, 28.22], [-2.06, 1.84, 28.24], [-0.47, 0.0, 27.25], [-2.3, 3.85, 26.98], [-2.39, 0.44, 26.84], [-1.45, 5.76, 25.86], [-3.87, 1.87, 26.12]], "relaxed_positions_A": [[-4.37, 2.05, 6.74], [-1.24, 5.78, 6.74], [-5.58, 7.88, 7.66], [-5.61, 3.92, 7.91], [-2.54, 5.9, 7.91], [-3.07, 1.96, 7.9], [-2.81, 7.87, 7.79], [-2.77, 3.89, 7.9], [-1.52, 5.95, 9.4], [-4.36, 5.86, 9.1], [-4.08, 1.87, 9.39], [-1.24, 1.91, 9.12], [-2.8, 3.93, 10.67], [-2.78, 7.92, 10.66], [-5.64, 1.98, 10.63], [-5.52, 5.98, 10.62], [-5.59, 3.87, 10.62], [-5.56, 7.84, 10.64], [-4.18, 1.91, 12.03], [-1.4, 1.91, 12.03], [-1.39, 5.87, 12.04], [-4.19, 5.87, 12.04], [-5.58, 7.89, 13.43], [-5.58, 3.95, 13.43], [-2.79, 5.95, 13.43], [-2.79, 1.98, 13.43], [-2.79, 7.84, 13.43], [-2.79, 3.88, 13.43], [-1.39, 5.87, 14.82], [-4.19, 5.87, 14.82], [-4.18, 1.91, 14.83], [-1.4, 1.91, 14.83], [-2.79, 3.93, 16.22], [-2.79, 7.92, 16.22], [-5.58, 1.98, 16.22], [-5.58, 5.95, 16.22], [-5.58, 3.88, 16.22], [-5.58, 7.84, 16.22], [-4.18, 1.91, 17.61], [-1.4, 1.91, 17.61], [-1.39, 5.87, 17.61], [-4.19, 5.87, 17.61], [-5.58, 7.89, 19.01], [-5.58, 3.95, 19.01], [-2.79, 5.95, 19.01], [-2.79, 1.98, 19.01], [-2.79, 7.84, 19.01], [-2.79, 3.88, 19.01], [-1.38, 5.88, 20.38], [-4.2, 5.88, 20.38], [-4.18, 1.89, 20.43], [-1.38, 1.93, 20.33], [-2.78, 3.96, 21.74], [-2.8, 7.87, 21.75], [-5.55, 1.98, 21.75], [-5.58, 5.98, 21.87], [-5.56, 3.87, 21.84], [-5.66, 7.84, 21.81], [-4.3, 1.83, 23.23], [-1.53, 1.76, 22.97], [-1.37, 5.94, 23.12], [-4.13, 5.99, 23.1], [-5.56, 7.85, 24.8], [-5.52, 3.86, 24.53], [-2.85, 5.91, 24.65], [-2.74, 2.01, 24.41], [-2.77, 7.85, 24.77], [-2.82, 3.87, 24.42], [-4.25, 5.61, 25.85], [-1.27, 2.06, 25.6], [-9.95, 2.05, 6.74], [-6.82, 5.78, 6.74], [-0.0, 7.88, 7.66], [-0.03, 3.92, 7.91], [-8.11, 5.9, 7.91], [-8.64, 1.96, 7.9], [-8.38, 7.87, 7.79], [-8.35, 3.89, 7.9], [-7.09, 5.95, 9.4], [-9.94, 5.86, 9.1], [-9.66, 1.87, 9.39], [-6.81, 1.91, 9.12], [-8.38, 3.93, 10.67], [-8.36, 7.92, 10.66], [-0.06, 1.98, 10.63], [-11.1, 5.98, 10.62], [-0.01, 3.87, 10.62], [-11.14, 7.84, 10.64], [-9.76, 1.91, 12.03], [-6.97, 1.91, 12.03], [-6.97, 5.87, 12.04], [-9.76, 5.87, 12.04], [0.0, 7.89, 13.43], [0.0, 3.95, 13.43], [-8.37, 5.95, 13.43], [-8.37, 1.98, 13.43], [-8.37, 7.84, 13.43], [-8.37, 3.88, 13.43], [-6.97, 5.87, 14.82], [-9.76, 5.87, 14.82], [-9.76, 1.91, 14.83], [-6.97, 1.91, 14.83], [-8.37, 3.93, 16.22], [-8.37, 7.92, 16.22], [0.0, 1.98, 16.22], [0.0, 5.95, 16.22], [0.0, 3.88, 16.22], [0.0, 7.84, 16.22], [-9.76, 1.91, 17.61], [-6.97, 1.91, 17.61], [-6.97, 5.87, 17.61], [-9.76, 5.87, 17.61], [0.0, 7.89, 19.01], [0.0, 3.95, 19.01], [-8.37, 5.95, 19.01], [-8.37, 1.98, 19.01], [-8.37, 7.84, 19.01], [-8.37, 3.88, 19.01], [-7.0, 5.87, 20.45], [-9.75, 5.85, 20.39], [-9.72, 1.91, 20.45], [-6.95, 1.93, 20.37], [-8.37, 3.94, 21.79], [-8.37, 7.89, 21.78], [-11.12, 1.99, 21.84], [-0.07, 5.97, 21.78], [-0.01, 3.88, 21.82], [-11.07, 7.83, 21.77], [-9.9, 1.97, 23.34], [-7.04, 1.91, 23.09], [-6.86, 5.83, 23.44], [-9.74, 5.87, 23.24], [-11.09, 7.85, 24.63], [-11.04, 3.99, 24.63], [-8.54, 5.86, 24.6], [-8.11, 1.93, 24.55], [-8.34, 7.89, 24.58], [-8.4, 3.9, 24.62], [-9.63, 5.89, 26.08], [-6.84, 2.02, 25.79], [-3.58, 5.93, 45.11], [-3.81, 1.31, 45.12], [-2.21, 4.11, 44.88], [-2.56, 7.74, 44.78], [-1.02, 1.19, 44.53], [-0.98, 6.11, 44.55], [-5.13, 1.74, 43.2], [-5.23, 5.66, 43.07], [-11.01, 1.68, 42.97], [-10.94, 5.81, 42.93], [-3.61, 3.77, 43.12], [-6.36, 7.69, 42.98], [-10.15, 7.71, 42.89], [-0.42, 3.74, 43.18], [-3.26, 7.68, 42.99], [-6.72, 3.73, 43.1], [-1.09, 1.44, 41.47], [-9.32, 2.17, 41.79], [-9.32, 5.28, 41.77], [-1.07, 6.05, 41.47], [-8.01, 7.79, 41.45], [-2.53, 3.69, 41.14], [-2.51, 7.69, 41.12], [-7.87, 3.72, 41.39], [-3.77, 6.08, 40.87], [-6.55, 5.3, 40.89], [-6.6, 2.13, 40.86], [-3.77, 1.39, 40.88], [-10.76, 5.71, 39.38], [-10.76, 1.75, 39.38], [-5.18, 5.71, 39.38], [-5.18, 1.75, 39.38], [-9.41, 7.69, 39.38], [-0.96, 3.73, 39.38], [-4.32, 3.73, 39.38], [-6.05, 7.7, 39.38], [-8.87, 3.73, 39.38], [-1.5, 7.69, 39.38], [-6.59, 5.34, 37.87], [-3.78, 6.09, 37.87], [-3.78, 1.37, 37.87], [-6.58, 2.13, 37.86], [-2.4, 3.73, 37.53], [-7.97, 7.69, 37.53], [-7.97, 3.73, 37.53], [-2.39, 7.69, 37.53], [-9.36, 2.12, 37.2], [-1.01, 1.37, 37.2], [-1.01, 6.09, 37.2], [-9.36, 5.33, 37.2], [-5.18, 1.75, 35.68], [-5.18, 5.71, 35.68], [-10.76, 1.75, 35.68], [-10.76, 5.71, 35.68], [-3.83, 3.73, 35.68], [-6.54, 7.7, 35.68], [-9.89, 7.69, 35.68], [-0.47, 3.73, 35.69], [-3.29, 7.69, 35.68], [-7.07, 3.73, 35.68], [-1.01, 1.37, 34.17], [-9.36, 2.13, 34.17], [-9.36, 5.33, 34.17], [-1.01, 6.09, 34.17], [-7.97, 7.69, 33.83], [-2.4, 3.73, 33.83], [-2.4, 7.7, 33.83], [-7.97, 3.73, 33.84], [-3.78, 6.09, 33.5], [-6.59, 5.33, 33.5], [-6.58, 2.13, 33.5], [-3.78, 1.37, 33.5], [-10.86, 5.84, 31.93], [-10.52, 1.97, 32.01], [-5.2, 5.72, 32.03], [-5.25, 1.69, 31.99], [-9.39, 7.74, 31.98], [-0.97, 3.81, 31.98], [-4.36, 3.68, 31.98], [-6.02, 7.69, 32.05], [-8.79, 3.78, 31.93], [-1.63, 7.38, 31.94], [-6.62, 5.42, 30.51], [-3.82, 6.12, 30.52], [-3.76, 1.22, 30.54], [-6.62, 2.17, 30.43], [-2.62, 3.27, 30.31], [-7.9, 7.76, 30.02], [-7.98, 3.85, 29.97], [-2.44, 7.55, 30.11], [-9.41, 2.33, 29.7], [-0.79, 1.32, 30.22], [-0.94, 6.18, 29.46], [-9.31, 5.44, 29.55], [-5.62, 2.04, 28.09], [-5.26, 5.79, 28.47], [-10.97, 1.67, 28.52], [-10.57, 6.1, 28.11], [-4.0, 3.81, 28.54], [-6.42, 7.79, 28.24], [-9.69, 7.88, 28.57], [-0.02, 3.7, 27.8], [-3.35, 7.33, 28.17], [-6.92, 3.92, 28.23], [-2.03, 1.88, 28.22], [-0.49, -0.01, 27.22], [-2.29, 3.88, 26.98], [-2.39, 0.47, 26.87], [-1.43, 5.75, 25.82], [-3.87, 1.89, 26.1]], "largest_force_eV_per_A": 0.057}, "notes_on_the_results": {"warnings": ["BaSrTi₂O₆'s bare levels, and so the dipole, are those of its partly filled plane, and may be far from a real surface's. So may the line-up, where the crystals hardly bond.", "In the slab of La₂Hf₂O₇, the elements' potentials have shifted from the bulk's by amounts that differ by 0.46 eV, and their mean places its edges.", "La₂Hf₂O₇'s bare levels, and so the dipole, are those of its partly filled plane, and may be far from a real surface's. So may the line-up, where the crystals hardly bond.", "The joined cell has rearranged, moving an atom of O in La₂Hf₂O₇ by 2.4 Å, and another search could end elsewhere.", "The crystals have begun to react or mix, and the values include that. These atoms have lost at least half of their shortest bonds to their own crystal, and are bonded to the other: 1 O of La₂Hf₂O₇ (from Hf to Ti)."]}, "run_times": ["structure search with the learned potential PET-MAD and D3 (250 atoms): 1,254 s on 16 vCPUs (AMD EPYC).", "r²SCAN+rVV10 potentials and edges of a bulk crystal in our DFT code, 2 runs (10 to 22 atoms): 9 to 10 s each on 16 vCPUs (AMD EPYC).", "HSE06 band edges of a bulk crystal in our DFT code (10 atoms): 11 s on 16 vCPUs (AMD EPYC).", "HSE06 band edges of a bulk crystal in our DFT code (22 atoms): 20 s on 60 vCPUs (AMD EPYC).", "r²SCAN+rVV10 relaxation of a slab in our DFT code, 3 runs (110 to 250 atoms): 119 to 1,093 s each on 16 vCPUs (AMD EPYC).", "r²SCAN+rVV10 single point of a slab in our DFT code, 3 runs (110 to 250 atoms): 89 to 621 s each on 16 vCPUs (AMD EPYC)."]}